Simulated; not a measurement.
{"formula": "K2Mn3Se4", "space_group": "Ibam", "property": "orbital make-up of the electronic states", "method": {"name": "r²SCAN+rVV10, with Löwdin's projections of the states", "program": "our DFT code", "known_error": "In our tests on 61 crystals, our DFT code and VASP agreed within 0.05 eV on a centre and 1 point on a share nine times in ten, but another choice of orbitals often changes a share by 10 to 60% of itself, and typically moves a centre by 0.1 eV, or by 0.3 for an early metal's d and 0.7 for a metal's p."}, "notes": ["Our DFT code projects the states on free atoms' orbitals, made orthogonal by Löwdin's method, and our own script averages over energy, so counts and shares are approximate.", "A shell's centre is the mean energy of the middle 80% of its filled states, over all its element's atoms, and its marks are the means around their 10% and 90% points. Its count includes its share of the bonds, so a formally empty shell has one too.", "Energies are from the valence-band top, and states are counted down to −12 eV, or −17 for K 3p and Se 4p. A shell may have gaps between its marks, so its centre is a mean and needn't be a level. Weight in a distant band can pull a mark far out, and the centre too.", "The shares of the highest filled and the lowest empty state are means over any states that are degenerate with them. Those within 0.3 eV can differ, since a flatter band nearby can outweigh that state.", "The rest of the states lies in shells that aren't named, such as most elements' outer s, or in no orbital, as between the atoms. Most metals' empty p shells aren't projected on, so their neighbours' counts and shares take in part of that weight.", "These states are calculated without spin–orbit coupling, which would split Se 4p.", "The remaining notes are on the crystal's structure and ground state.", "Without a U, the gap in r²SCAN+rVV10 of a compound with moments on an open d shell can be several times too narrow.", "r²SCAN+rVV10 can choose the wrong magnetic order, or give one to a crystal that really has none."], "values": {"filled_shells": {"K 3p": {"electrons_per_atom": 6.0, "centre_eV": -13.93, "lower_mark_eV": -14.0, "upper_mark_eV": -13.8}, "Mn 3d": {"electrons_per_atom": 5.4, "centre_eV": -2.54, "lower_mark_eV": -3.8, "upper_mark_eV": -0.7}, "Se 4p": {"electrons_per_atom": 5.1, "centre_eV": -2.42, "lower_mark_eV": -4.1, "upper_mark_eV": -0.6}}, "shares_within_0.3_eV_of_the_valence_band_top_percent": {"Se 4p": 59, "Mn 3d": 37, "the rest": 4}, "shares_within_0.3_eV_of_the_conduction_band_bottom_percent": {"Mn 3d": 76, "Se 4p": 5, "the rest": 19}, "shares_of_the_highest_filled_state_percent": {"Se 4p": 63, "Mn 3d": 33, "the rest": 4}, "shares_of_the_lowest_empty_state_percent": {"Mn 3d": 65, "Se 4p": 6, "the rest": 30}}, "structure": {"cell": {"a": 5.877, "b": 11.5, "c": 13.718}, "sites": [["K", "8j", 0.2375, 0.3766, 0], ["Mn", "4a", 0, 0, 0.25], ["Mn", "8g", 0, 0.2604, 0.25], ["Se", "16k", 0.2318, 0.1303, 0.141]], "relaxed_in": "r²SCAN+rVV10", "starting_structure": "a guess, made by putting other elements into another crystal's structure, and relaxing or resizing it with learned potentials"}, "ground_state": {"method": "r²SCAN+rVV10", "program": "our DFT code", "energy_above_hull_meV_per_atom": 0, "magnetic_order": "antiferromagnetic"}, "notes_on_the_results": {"notes": ["The highest energy at which K 3p holds most of the states is −13.82 eV, and the next band begins 0.65 eV above that."]}, "run_times": {"this_property": ["Our DFT code, r²SCAN+rVV10 single point with density of states (18 atoms, 5×5×5 k-mesh, 11×11×11 k-mesh for the density of states, spin-polarised): 15 min on 16 vCPUs (Intel Xeon)."]}}